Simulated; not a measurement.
{"material": "F-43m BeTe(110) on R-3m Bi₂Te₃(0001)", "family": "junctions of semiconductors and insulators", "design": {"substrate": "Bi2Te3", "film": "BeTe", "fit": 1}, "method": "One abrupt interface between two stoichiometric slabs in vacuum, at 0 K, with the film strained to the substrate. Indices are on the axes of each space group's standard setting. Each crystal was relaxed beforehand in r²SCAN+rVV10 in VASP. The learned potential PET-MAD ranked its faces and endings, and with D3 chose the arrangement, and but for magnetic metals and some other magnets set the film's thinning and inner displacements and each slab's far face, which DFT holds as they are. r²SCAN+rVV10 in our DFT code (PAW, 480 eV, dipole correction) relaxed up to 6 Å on each side of the interface, and the same atoms of each slab alone, for up to three pairs of endings. The values are those of the pair with the highest work of separation less the cost of its two cuts, which is the potential's less what the bare slabs gain in DFT. Band edges are those of the unstrained bulk crystals in HSE06, plus any spin–orbit shift, lined up by the atoms' potentials in each slab's middle, and followed to the interface along any field there. The spin–orbit shifts of Bi₂Te₃ are HSE06's own, on that build. They're how far the whole zone's edges move, against the mean potential, when the coupling is turned on. The spin–orbit shifts of BeTe are from r²SCAN in VASP.", "check_against_measurements": {"summary": "The valence offsets were compared with published measurements on 103 pairs, whatever face was measured, and the conduction offsets on 40, many of them derived from measured gaps. They were 0.91 and 0.93 eV off (root mean square). Half of the valence offsets were within 0.38 eV, but 19 missed by over 1 eV, and the worst by 3.9 eV. Sorted afterwards, those with a face that is said to be made neutral by a partly filled plane, or with a warning of a field, did no better than predicting no change, and those with a gap of over 6 eV were about 1.2 eV off. The work and the dipole are unchecked. About a fifth of the library was added after this comparison: most of its magnets, ordered alloys and semimetals, every crystal of over 24 atoms, and those with Pr, Nd or a noble gas.", "properties": {"valence offset": {"bar": "missed, with a mean error in a change of 0.92 eV, against a bar of 0.35 and 1.76 for predicting no change", "least_change_taken_as_resolved": "0.95 eV"}, "conduction offset": {"bar": "missed, with a mean error in a change of 0.70 eV, against a bar of 0.35 and 1.42 for predicting no change", "least_change_taken_as_resolved": "0.95 eV"}}}, "known_limit": "Our DFT code often warns that a k-mesh, which is shifted off Γ, lacks the crystal's symmetry. For 107 bulk crystals with that warning, the HSE06 gaps were within 0.1 eV of VASP's. Its effect on the slabs is untested.", "warnings": ["Nothing tests how far the two crystals would react in time, or whether this interface could be grown. Other faces, endings or oxygen contents can give very different values."], "caution": "Some of these results are doubtful; see the notes after them.", "substrate": {"formula": "Bi2Te3", "space_group": "R-3m", "lattice_lengths_A": [4.393, 4.393, 31.582], "face": "(0001)", "cells_in_the_ending": 1, "outer_planes_before_relaxing": "Te, Bi at 1.7 Å", "on_the_relaxed_bare_face": "each element's outermost atom lies at a depth of 0.0 Å for Te and 1.7 Å for Bi", "hse06_gap_eV": 0.08, "r2scan_rvv10_gap_without_spin_orbit_coupling_eV": 0.72, "spin_orbit_coupling_included": true, "bare_ionisation_energy_eV": 5.3, "bare_electron_affinity_eV": 5.22}, "film": {"formula": "BeTe", "space_group": "F-43m", "lattice_lengths_A": [5.645, 5.645, 5.645], "face": "(110)", "cells_in_the_ending": 1, "outer_planes_before_relaxing": "BeTe, BeTe at 2.0 Å", "on_the_relaxed_bare_face": "each element's outermost atom lies at a depth of 0.0 Å for Te and 0.7 Å for Be", "note": "The lattice lengths are the unstrained crystal's, and the bare levels the strained film's.", "hse06_gap_eV": 2.38, "r2scan_rvv10_gap_without_spin_orbit_coupling_eV": 2.3, "spin_orbit_coupling_included": true, "bare_ionisation_energy_eV": 5.25, "bare_electron_affinity_eV": 2.87}, "fit": "4 cells of BeTe(110) on 5 of Bi₂Te₃(0001), with [1-10] along [10-10], in 83.6 Å² and 155 atoms; the film is strained by −2.7% and −4.7% in the plane and +2.0% along its normal", "values": {"valence_offset_eV": -0.0, "conduction_offset_eV": 2.3, "work_of_separation_J_per_m2": 0.23, "shortest_distance_across_A": 3.86, "interface_dipole_eV": -0.05, "alignment": "between types I and II, as the two valence edges are nearly level"}, "standard_errors": {}, "definitions": {"valence_offset_eV": "The film's valence edge less the substrate's.", "conduction_offset_eV": "The film's conduction edge less the substrate's.", "work_of_separation_J_per_m2": "The energy to part the interface into two relaxed slabs, with the film still strained.", "shortest_distance_across_A": "The shortest distance between an atom of the substrate and one of the film.", "interface_dipole_eV": "How far joining raises the film's levels against the substrate's, from where a common vacuum level puts them."}, "search": ["the learned potential PET-MAD, with D3's dispersion, relaxed 32 placings, and has a work of separation of 0.22 J/m² for this one", "Bi₂Te₃ ends, before relaxing and in one cell of its face, in Te, Bi at 1.7 Å", "BeTe ends, before relaxing and in one cell of its face, in BeTe, BeTe at 2.0 Å"], "other_endings": [], "bonding": "shortest distance across 3.86 Å (Te–Te, the film's atom first); contacts within 1.17 times their covalent radii and 0.7 Å of both atoms' shortest: none", "structure": {"cell_A": [[0.0, 7.609, 0.0], [-10.983, -3.805, 0.0], [0.0, 0.0, 64.0]], "symbols": "Te Bi Te Bi Te Te Bi Te Bi Te Te Bi Te Bi Te Te Bi Te Bi Te Te Bi Te Bi Te Te Bi Te Bi Te Te Bi Te Bi Te Te Bi Te Bi Te Te Bi Te Bi Te Te Bi Te Bi Te Te Bi Te Bi Te Te Bi Te Bi Te Te Bi Te Bi Te Te Bi Te Bi Te Te Bi Te Bi Te Be Te Be Te Be Te Be Te Be Te Be Te Be Te Be Te Be Te Be Te Be Te Be Te Be Te Be Te Be Te Be Te Be Te Be Te Be Te Be Te Be Te Be Te Be Te Be Te Be Te Be Te Be Te Be Te Be Te Be Te Be Te Be Te Be Te Be Te Be Te Be Te Be Te Be Te Be Te Be Te", "substrate_atoms": 75, "positions_from_the_learned_potential_A": [[-8.78, 0.0, 6.72], [-6.58, 1.27, 8.43], [-8.78, 2.54, 10.5], [-8.79, 0.0, 12.53], [-6.59, 1.27, 14.25], [-8.79, 2.54, 17.26], [-6.59, 3.8, 18.98], [-6.59, 1.27, 21.02], [-8.79, 2.54, 23.06], [-6.59, 3.8, 24.78], [-6.59, 1.27, 27.79], [-8.79, 2.54, 29.51], [-8.8, 0.0, 31.54], [-6.6, 1.24, 33.58], [-8.76, 2.53, 35.27], [-4.39, 0.0, 6.72], [-2.19, 1.27, 8.43], [-4.39, 2.54, 10.5], [-4.39, 0.0, 12.53], [-2.2, 1.27, 14.25], [-4.39, 2.54, 17.26], [-2.2, 3.8, 18.98], [-2.2, 1.27, 21.02], [-4.39, 2.54, 23.06], [-2.2, 3.8, 24.78], [-2.2, 1.27, 27.79], [-4.39, 2.54, 29.51], [-4.39, -0.0, 31.53], [-2.19, 1.25, 33.59], [-4.4, 2.53, 35.25], [-6.58, 3.81, 6.72], [-4.39, 5.08, 8.43], [-6.59, -1.26, 10.5], [-6.59, 3.8, 12.53], [-4.39, 5.07, 14.25], [-6.59, -1.27, 17.26], [-4.39, -0.0, 18.98], [-4.39, 5.07, 21.02], [-6.59, -1.27, 23.06], [-4.39, -0.0, 24.78], [-4.39, 5.07, 27.79], [-6.59, -1.27, 29.51], [-6.59, 3.82, 31.57], [-4.4, 5.08, 33.63], [-6.61, -1.26, 35.36], [-10.98, -3.8, 6.72], [-8.78, -2.53, 8.43], [-10.98, -1.26, 10.5], [-10.98, -3.8, 12.53], [-8.79, -2.54, 14.25], [-10.98, -1.27, 17.26], [-8.79, -0.0, 18.98], [-8.79, -2.54, 21.02], [-10.98, -1.27, 23.06], [-8.79, -0.0, 24.78], [-8.79, -2.54, 27.79], [-0.0, 2.54, 29.51], [-10.98, -3.8, 31.55], [-8.79, -2.53, 33.62], [-0.04, 2.54, 35.32], [-2.19, 3.81, 6.72], [-10.98, 1.27, 8.43], [-2.19, 6.34, 10.5], [-2.2, 3.8, 12.53], [-0.0, 5.07, 14.25], [-2.2, 6.34, 17.26], [-0.0, 7.61, 18.98], [-0.0, 5.07, 21.02], [-2.2, 6.34, 23.06], [-0.0, 7.61, 24.78], [-10.98, 1.27, 27.79], [-2.2, 6.34, 29.51], [-2.21, 3.81, 31.56], [-0.02, 5.06, 33.61], [-2.17, 6.34, 35.35], [-0.28, 0.65, 56.59], [-1.42, 2.56, 57.28], [-2.58, 2.56, 55.13], [-9.51, -3.15, 55.01], [-10.84, -3.15, 52.99], [-1.29, 2.56, 53.03], [-2.59, 2.55, 50.99], [-9.51, -3.15, 50.99], [-10.83, -3.15, 48.96], [-1.27, 2.56, 48.95], [-2.59, 2.55, 46.92], [-9.51, -3.15, 46.92], [-10.83, -3.15, 44.88], [-1.27, 2.56, 44.88], [-2.6, 2.55, 42.88], [-9.52, -3.15, 42.85], [-10.82, -3.15, 40.76], [-1.28, 2.55, 40.85], [-3.01, 2.55, 39.26], [-9.65, -3.16, 38.61], [-5.77, 4.46, 56.59], [-6.91, -1.25, 57.28], [-8.07, -1.25, 55.13], [-4.02, 4.46, 55.01], [-5.35, 4.46, 52.99], [-6.78, -1.25, 53.03], [-8.08, -1.25, 50.99], [-4.02, 4.46, 50.99], [-5.34, 4.46, 48.96], [-6.76, -1.25, 48.95], [-8.08, -1.25, 46.92], [-4.02, 4.46, 46.92], [-5.34, 4.46, 44.88], [-6.76, -1.25, 44.88], [-8.09, -1.25, 42.88], [-4.02, 4.46, 42.85], [-5.32, 4.46, 40.76], [-6.77, -1.25, 40.85], [-8.49, -1.26, 39.25], [-4.16, 4.45, 38.61], [-0.28, 4.46, 56.59], [-1.42, 6.36, 57.28], [-2.58, 6.36, 55.13], [-9.51, 0.66, 55.01], [-10.84, 0.65, 52.99], [-1.29, 6.36, 53.03], [-2.59, 6.36, 50.99], [-9.51, 0.65, 50.99], [-10.83, 0.65, 48.96], [-1.27, 6.36, 48.95], [-2.59, 6.36, 46.92], [-9.51, 0.65, 46.92], [-10.83, 0.65, 44.88], [-1.27, 6.36, 44.88], [-2.6, 6.36, 42.88], [-9.52, 0.65, 42.84], [-10.82, 0.65, 40.76], [-1.27, 6.36, 40.85], [-2.99, 6.35, 39.26], [-9.65, 0.64, 38.61], [-5.77, 0.65, 56.59], [-6.91, 2.56, 57.28], [-8.07, 2.56, 55.13], [-4.02, 0.66, 55.01], [-5.35, 0.65, 52.99], [-6.78, 2.56, 53.03], [-8.08, 2.55, 50.99], [-4.02, 0.65, 50.99], [-5.34, 0.65, 48.96], [-6.76, 2.56, 48.95], [-8.08, 2.55, 46.92], [-4.02, 0.65, 46.92], [-5.34, 0.65, 44.88], [-6.76, 2.56, 44.88], [-8.09, 2.55, 42.88], [-4.02, 0.65, 42.85], [-5.33, 0.65, 40.77], [-6.76, 2.55, 40.86], [-8.5, 2.55, 39.27], [-4.16, 0.64, 38.62]], "relaxed_positions_A": [[-8.78, 0.0, 6.72], [-6.58, 1.27, 8.43], [-8.78, 2.54, 10.5], [-8.79, 0.0, 12.53], [-6.59, 1.27, 14.25], [-8.79, 2.54, 17.26], [-6.59, 3.8, 18.98], [-6.59, 1.27, 21.02], [-8.79, 2.54, 23.06], [-6.59, 3.8, 24.78], [-6.59, 1.27, 27.79], [-8.79, 2.54, 29.51], [-8.8, -0.0, 31.54], [-6.59, 1.24, 33.56], [-8.76, 2.52, 35.27], [-4.39, 0.0, 6.72], [-2.19, 1.27, 8.43], [-4.39, 2.54, 10.5], [-4.39, 0.0, 12.53], [-2.2, 1.27, 14.25], [-4.39, 2.54, 17.26], [-2.2, 3.8, 18.98], [-2.2, 1.27, 21.02], [-4.39, 2.54, 23.06], [-2.2, 3.8, 24.78], [-2.2, 1.27, 27.79], [-4.39, 2.54, 29.51], [-4.39, -0.01, 31.53], [-2.19, 1.25, 33.58], [-4.4, 2.52, 35.25], [-6.58, 3.81, 6.72], [-4.39, 5.08, 8.43], [-6.59, -1.26, 10.5], [-6.59, 3.8, 12.53], [-4.39, 5.07, 14.25], [-6.59, -1.27, 17.26], [-4.39, 0.0, 18.98], [-4.39, 5.07, 21.02], [-6.59, -1.27, 23.06], [-4.39, 0.0, 24.78], [-4.39, 5.07, 27.79], [-6.59, -1.27, 29.51], [-6.59, 3.81, 31.57], [-4.4, 5.07, 33.62], [-6.6, -1.27, 35.34], [-10.98, -3.8, 6.72], [-8.78, -2.53, 8.43], [-10.98, -1.26, 10.5], [-10.98, -3.8, 12.53], [-8.79, -2.54, 14.25], [-10.98, -1.27, 17.26], [-8.79, 0.0, 18.98], [-8.79, -2.54, 21.02], [-10.98, -1.27, 23.06], [-8.79, 0.0, 24.78], [-8.79, -2.54, 27.79], [0.0, 2.54, 29.51], [-10.98, -3.81, 31.55], [-8.78, -2.54, 33.61], [-0.03, 2.53, 35.3], [-2.19, 3.81, 6.72], [-10.98, 1.27, 8.43], [-2.19, 6.34, 10.5], [-2.2, 3.8, 12.53], [0.0, 5.07, 14.25], [-2.2, 6.34, 17.26], [0.0, 7.61, 18.98], [0.0, 5.07, 21.02], [-2.2, 6.34, 23.06], [0.0, 7.61, 24.78], [-10.98, 1.27, 27.79], [-2.2, 6.34, 29.51], [-2.2, 3.81, 31.57], [-0.01, 5.06, 33.6], [-2.18, 6.33, 35.33], [-0.29, 0.65, 56.61], [-1.43, 2.55, 57.29], [-2.59, 2.55, 55.14], [-9.52, -3.15, 55.03], [-10.85, -3.16, 53.01], [-1.29, 2.55, 53.05], [-2.6, 2.55, 51.01], [-9.51, -3.16, 51.01], [-10.83, -3.16, 48.97], [-1.28, 2.55, 48.97], [-2.6, 2.55, 46.94], [-9.51, -3.16, 46.94], [-10.83, -3.16, 44.9], [-1.28, 2.55, 44.9], [-2.6, 2.55, 42.89], [-9.52, -3.16, 42.85], [-10.82, -3.15, 40.77], [-1.28, 2.55, 40.86], [-3.0, 2.55, 39.26], [-9.66, -3.16, 38.61], [-5.78, 4.45, 56.61], [-6.92, -1.25, 57.29], [-8.08, -1.25, 55.14], [-4.03, 4.46, 55.03], [-5.36, 4.45, 53.01], [-6.78, -1.25, 53.05], [-8.09, -1.26, 51.01], [-4.02, 4.45, 51.01], [-5.34, 4.45, 48.97], [-6.77, -1.25, 48.97], [-8.09, -1.26, 46.94], [-4.02, 4.45, 46.94], [-5.34, 4.45, 44.9], [-6.77, -1.25, 44.9], [-8.09, -1.25, 42.89], [-4.03, 4.45, 42.85], [-5.32, 4.45, 40.77], [-6.77, -1.25, 40.86], [-8.48, -1.26, 39.24], [-4.17, 4.46, 38.61], [-0.29, 4.45, 56.61], [-1.43, 6.35, 57.29], [-2.59, 6.36, 55.14], [-9.52, 0.65, 55.03], [-10.85, 0.65, 53.01], [-1.29, 6.36, 53.05], [-2.6, 6.35, 51.01], [-9.51, 0.65, 51.01], [-10.83, 0.65, 48.97], [-1.28, 6.36, 48.97], [-2.6, 6.35, 46.94], [-9.51, 0.65, 46.94], [-10.83, 0.65, 44.9], [-1.28, 6.36, 44.9], [-2.6, 6.36, 42.89], [-9.52, 0.65, 42.85], [-10.82, 0.64, 40.77], [-1.27, 6.35, 40.86], [-2.98, 6.35, 39.24], [-9.66, 0.65, 38.61], [-5.78, 0.65, 56.61], [-6.92, 2.55, 57.29], [-8.08, 2.55, 55.14], [-4.03, 0.65, 55.03], [-5.36, 0.65, 53.01], [-6.78, 2.55, 53.05], [-8.09, 2.55, 51.01], [-4.02, 0.65, 51.01], [-5.34, 0.65, 48.97], [-6.77, 2.55, 48.97], [-8.09, 2.55, 46.94], [-4.02, 0.65, 46.94], [-5.34, 0.65, 44.9], [-6.77, 2.55, 44.9], [-8.09, 2.55, 42.89], [-4.03, 0.65, 42.85], [-5.32, 0.65, 40.77], [-6.76, 2.55, 40.86], [-8.48, 2.55, 39.26], [-4.17, 0.64, 38.61]], "largest_force_eV_per_A": 0.009}, "notes_on_the_results": {"warnings": ["Spin–orbit coupling may close or invert Bi₂Te₃'s gap, so its edges may be out by a few tenths of an eV.", "The comparison with measurements had no search of the whole zone, and took every spin–orbit shift from r²SCAN, so it doesn't test how the edges of Bi₂Te₃ are found here."]}, "run_times": ["structure search with the learned potential PET-MAD and D3 (155 atoms): 226 s on 16 vCPUs (AMD EPYC).", "r²SCAN+rVV10 potentials and edges of a bulk crystal in our DFT code, 2 runs (2 to 5 atoms): 4 to 7 s each on 16 vCPUs (AMD EPYC).", "HSE06 band edges of a bulk crystal in our DFT code, 2 runs (2 to 5 atoms): 6 to 10 s each on 16 vCPUs (AMD EPYC, Intel Xeon).", "r²SCAN+rVV10 relaxation of a slab in our DFT code, 3 runs (75 to 155 atoms): 39 to 215 s each on 16 vCPUs (AMD EPYC, Intel Xeon).", "r²SCAN+rVV10 single point of a slab in our DFT code, 3 runs (75 to 155 atoms): 59 to 203 s each on 16 vCPUs (AMD EPYC, Intel Xeon).", "HSE06 band edges of Bi₂Te₃, at listed points and over the zone, in our DFT code (5 atoms): 14 s on 16 vCPUs (AMD EPYC).", "HSE06 band edges of Bi₂Te₃ over the zone, without and with spin–orbit coupling, each started from r²SCAN, in our DFT code (5 atoms): 174 s on 16 vCPUs (Intel Xeon).", "HSE06 band edges of BeTe, at listed points and over the zone, in our DFT code (2 atoms): 6 s on 16 vCPUs (Intel Xeon)."]}